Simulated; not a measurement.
{"title": "Diffusion of V through Ta₂C, as an interstitial", "series": ["Guests in Ta₂C, between the sites", "V in conducting carbides, between the sites"], "method": "Plane-wave PAW DFT in our DFT code, in a neutral periodic cell of the ideal crystal, of fixed size, at 0 K, with no zero-point energy or spin–orbit coupling. The learned potential PET-OMat-S 1.0 proposed starting structures, and gives none of the values. r²SCAN relaxed them with quicker settings: a 2×2×2 k-mesh, a smearing of 0.2 eV, coarser grids, larger cores for a host's late metals, and plane waves that fade out around 390 eV. r²SCAN's energies are single points at those structures, on a 6×6×6 mesh (interpolated from a coarser one) with that cutoff at 390 eV and a search for lower electronic and magnetic states, and are extrapolated from a smearing of 0.1 eV to none. PBEsol, RPBE and optB86b-vdW gave single points on the coarse mesh, with spin only where r²SCAN has moments and with those structures stretched to each one's own lattice, and take r²SCAN's correction for the mesh. Tantalum has 13 valence electrons.", "search": "The potential found 20 forms and tried 89 paths between them. r²SCAN then made 32 relaxations, screened the saddles that could matter by single points, and made 22 climbing-image elastic bands, from bent starts. No saddle's vibrations were calculated. The search lets the guest push out a host atom that stays near, but adds no other defect to the ideal crystal. This is diffusion through the perfect lattice, while in a real film grain boundaries are often much faster.", "definitions": "The migration barrier is the highest saddle of the lowest path found on which the guest can travel without end, over the defect's lowest form. The highest saddle over the guest's own element is the solution energy plus the barrier. The guest comes from body-centred cubic V. The host's formation energy takes its carbon from diamond. A relaxation volume is by how much the defect would swell the crystal at a fixed shape (which the bulk modulus also assumes), and directions are on the conventional cell's three axes.", "known_errors": "Interstitials' barriers in compounds haven't been checked against measurements. In tests, a final mesh 1.6 times as dense moved 9 barriers by 0.01 eV on average (0.4% of their size, and 0.03 eV at most), and 21 vacancies' formation energies by 0.03 eV on average (1.4% of their size, and 0.13 eV at most). Cells of twice the size moved 14 barriers by 0.09 eV on average (3.0% of their size, and 0.39 eV at most), and 12 vacancies' formation energies by 0.07 eV on average (2.3% of their size, and 0.29 eV at most). VASP in our DFT code's place moved 7 barriers by 0.01 eV on average (0.3% of their size, and 0.02 eV at most), and 4 vacancies' formation energies by 0.01 eV on average (0.3% of their size, and 0.02 eV at most). The search can miss a lower path or form. Of 53 routes that a test searched again, twice as hard and with other potentials, 4 ended with a saddle or a resting form over 0.1 eV lower, and 2 with one that much higher, by up to 23% of the barrier. ", "host": {"name": "Ta₂C", "structure": "anti-CdI₂ type", "space_group": "P-3m1 (164)", "r²SCAN lattice constants, Å": [3.11, 3.11, 4.942], "r²SCAN bulk modulus, GPa": 270, "supercell": "108 sites, at least 11.85 Å from their images", "formation energy, eV per atom": {"r²SCAN": -0.73, "PBEsol": -0.67, "RPBE": -0.66, "optB86b-vdW": -0.66}, "r²SCAN mean Bader charges, e": {"Ta": 1.0, "C": -2.01}, "r²SCAN chemical potentials, in eV from the pure elements'": {"Ta-rich": {"Ta": 0.0, "C": -2.19}, "C-rich": {"Ta": -1.1, "C": 0.0}}}, "values": {"migration barrier, eV": {"r²SCAN": 2.88, "PBEsol": 2.86, "RPBE": 2.77, "optB86b-vdW": 2.79}, "solution energy, eV": {"r²SCAN": 5.69, "PBEsol": 5.43, "RPBE": 5.49, "optB86b-vdW": 5.38}, "highest saddle over the guest's own element, eV": {"r²SCAN": 8.57, "PBEsol": 8.28, "RPBE": 8.26, "optB86b-vdW": 8.17}, "directions": "That barrier is for travel within the (0 0 1) plane or any equivalent.", "migration barrier in all three dimensions (an upper bound), eV": {"r²SCAN": 4.25, "PBEsol": 4.21, "RPBE": 4.06, "optB86b-vdW": 4.11}, "agreement": "r²SCAN, PBEsol, RPBE and optB86b-vdW put the migration barrier from 2.77 to 2.88 eV, a spread of 4% of r²SCAN's value."}, "rates": {"about": "Each is log₁₀ of a rate in s⁻¹, as ν exp(−E/kT) with that functional's energy. ν is 5.6 THz, the frequency in a sine-shaped well of the limiting hop's r²SCAN height, length and mass. That leaves out the entropy and the number of equivalent hops, which can add two or more decades, and an error of 0.1 eV is 0.75 decades at 400 °C.", "one interstitial's passages over the highest saddle": {"100 °C": {"r²SCAN": -26.1, "PBEsol": -25.8, "RPBE": -24.6, "optB86b-vdW": -24.9}, "400 °C": {"r²SCAN": -8.8, "PBEsol": -8.6, "RPBE": -8.0, "optB86b-vdW": -8.1}, "800 °C": {"r²SCAN": -0.8, "PBEsol": -0.7, "RPBE": -0.3, "optB86b-vdW": -0.3}}}, "the lowest form, in r²SCAN": {"form": "The guest lies off the sites, 2.17 Å from the nearest.", "guest's nearest atoms' distances, Å": {"Ta": [2.37, 2.37, 2.37, 2.37, 2.37, 2.37], "C": [2.39, 2.39]}, "guest's Bader charge, e": -0.4, "guest's Bader volume, Å³": 12.4, "guest's moment, μB": 0.0, "relaxation volume, Å³": 17.1, "atoms around the guest (x y z from it, Å)": "Ta -1.70 0.98 1.31; Ta 0.00 -1.97 1.31; Ta 1.70 0.98 1.31; Ta 1.70 -0.98 -1.31; Ta 0.00 1.97 -1.31; Ta -1.70 -0.98 -1.31; C 0.00 0.00 -2.39; C 0.00 0.00 2.39"}, "the highest saddle, in r²SCAN": {"on a hop in which": "the guest moves 2.1 Å and an atom of Ta moves 1.12 Å", "guest's nearest atoms' distances, Å": {"C": [1.9, 2.35], "Ta": [2.12, 2.25]}, "guest's Bader charge, e": 0.29, "guest's Bader volume, Å³": 10.8, "guest's moment, μB": 0.0, "relaxation volume, Å³": 19.3, "atoms around the guest (x y z from it, Å)": "C 0.62 0.93 1.53; Ta 1.13 -1.77 -0.28; Ta -1.14 1.94 0.04; C -0.81 -1.83 1.23; Ta -0.96 -0.19 -2.42; Ta -2.48 -1.00 0.07; Ta 2.15 1.66 0.14; Ta -0.94 -0.09 2.62; C -2.52 0.81 1.35; Ta 2.17 -0.15 -2.39; Ta 2.17 -0.18 2.56; C 2.33 -2.04 1.42; Ta 0.62 2.49 -2.33"}, "path": {"about": "Energies here are r²SCAN's with the quicker settings, over form A, which is the lowest with the final ones. These hops can be repeated without end, and each round advances the guest by 3.11 Å along [0 1 0] on average.", "forms": {"A": {"energy, eV": 0.0, "form": "The guest lies off the sites, 2.17 Å from the nearest."}, "B": {"energy, eV": 2.61, "form": "The guest lies off the sites, 0.97 Å from the nearest. Empty or shared site: Ta (1.0 Å from the guest). An atom of Ta lies off the sites, 2.07 Å from the guest."}}, "hops": [{"from": "A", "to": "B", "in which": "the guest moves 2.1 Å and an atom of Ta moves 1.12 Å", "top, eV": 2.89}, {"from": "B", "to": "A", "in which": "the guest moves 2.1 Å and an atom of Ta moves 1.12 Å", "top, eV": 2.89}]}, "run_times": ["r²SCAN relaxation of the perfect supercell, in our DFT code (108 atoms): 64 s on 16 vCPUs (AMD EPYC).", "r²SCAN single points at the full cutoff, on the fine mesh with a search for lower electronic states, and on the coarse mesh, in our DFT code (108 atoms): 641 s on 16 vCPUs (AMD EPYC).", "single points in PBEsol, RPBE, optB86b-vdW, in our DFT code (108 atoms): 114 s on 8 vCPUs (AMD EPYC).", "relaxations of a reference crystal or molecule in each functional, in our DFT code, 8 runs (1 to 8 atoms): 4 to 23 s each on 8 vCPUs (AMD EPYC).", "a search for forms and paths with the learned potential PET-OMat-S 1.0, which only proposes structures, 2 runs (109 atoms): 1,238 to 1,694 s each on 8 vCPUs (AMD EPYC).", "a stretch of the search for the lowest path, which is many r²SCAN relaxations and elastic bands, in our DFT code (109 atoms): 1,028 s on one H100.", "r²SCAN single points at the full cutoff, on the fine mesh with a search for lower electronic states, and on the coarse mesh, in our DFT code, 3 runs (109 atoms): 28 to 35 s each on one H100.", "single points in PBEsol, RPBE, optB86b-vdW, in our DFT code (109 atoms): 24 s on one H100."]}